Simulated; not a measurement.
{"series": "Ordered monolayers: R = octadecyl; R–PO(OH)₂ → RPO₃* + H₂", "what_changes": "the face", "about": "These values are gathered from the members' own records, and the series may have further members that aren't given here. A pair of members is compared in the methods that have both. The methods disagree on it if two put it in opposite orders, each by more than any stated margin, and it's otherwise too close to tell if one is within that margin. Signs are counted likewise. A percentage is null where the mean size is within the margin. Agreement between methods doesn't show that they're right.", "quantities": [{"quantity": "the energy of the equation, per molecule, in eV", "methods_and_checks": ["Plane-wave PAW DFT in VASP 6.6.1, at 0 K with no vibrations. rev-vdW-DF2 relaxed the structures, and r²SCAN+rVV10, optB88-vdW and BEEF-vdW are single points on those. Each member's value is that of its density nearest to close packing, of up to three, leaving out any so crowded that a sparser layer is over 0.1 eV lower per molecule and lower even per area, and if possible any with an unbound molecule. Its note gives that density, which also moves its values. These calculations missed our marks against measured monolayers, as their changes of work function are off by 69 to 87%, mostly too negative, and their energies are unchecked. A second, harder search of 55 random layers found a packing over 0.1 eV lower for 3 of them, by up to 0.3 eV (16%). It moved their changes of work function, which depend strongly on the packing, by about 0.14 eV (12%) on average, and by up to 1.6 eV."], "members": [{"member": "bare Ag(111)", "note": "At 4.63 molecules per nm².", "rev-vdW-DF2": -1.0, "r²SCAN+rVV10": -1.42, "optB88-vdW": -1.84, "BEEF-vdW": -0.26}, {"member": "bare Al(111)", "note": "At 4.84 molecules per nm². This slab is thin: in single points with six more planes, three layers bound 0.05 to 0.14 eV (3 to 4%) more weakly, and their changes of work function were up to 0.1 eV (8%) more negative. The molecules have pulled 1 Al a cell out of the face, so they may go on to etch it.", "rev-vdW-DF2": -5.25, "r²SCAN+rVV10": -5.41, "optB88-vdW": -6.33, "BEEF-vdW": -4.73}, {"member": "bare Au(111)", "note": "At 4.58 molecules per nm².", "rev-vdW-DF2": -0.18, "r²SCAN+rVV10": -0.26, "optB88-vdW": -0.9, "BEEF-vdW": 0.68}, {"member": "bare Co(0001)", "note": "At 4.76 molecules per nm².", "rev-vdW-DF2": -2.85, "r²SCAN+rVV10": -3.4, "optB88-vdW": -3.65, "BEEF-vdW": -1.97}, {"member": "bare Cu(100)", "note": "At 4.51 molecules per nm².", "rev-vdW-DF2": -2.42, "r²SCAN+rVV10": -2.85, "optB88-vdW": -3.19, "BEEF-vdW": -1.71}, {"member": "bare Cu(111)", "note": "At 4.55 molecules per nm².", "rev-vdW-DF2": -2.07, "r²SCAN+rVV10": -2.41, "optB88-vdW": -2.89, "BEEF-vdW": -1.32}, {"member": "bare Ir(111)", "note": "At 4.49 molecules per nm². ", "rev-vdW-DF2": -2.38, "r²SCAN+rVV10": -2.67, "optB88-vdW": -3.06, "BEEF-vdW": -1.39}, {"member": "bare Mo(110)", "note": "At 4.77 molecules per nm².", "rev-vdW-DF2": -4.63, "r²SCAN+rVV10": -4.84, "optB88-vdW": -5.39, "BEEF-vdW": -3.89}, {"member": "bare Ni(111)", "note": "At 4.81 molecules per nm².", "rev-vdW-DF2": -2.14, "r²SCAN+rVV10": -2.81, "optB88-vdW": -2.91, "BEEF-vdW": -1.16}, {"member": "bare NiAl(110)", "note": "At 4.33 molecules per nm².", "rev-vdW-DF2": -3.62, "r²SCAN+rVV10": -3.66, "optB88-vdW": -4.46, "BEEF-vdW": -2.97}, {"member": "bare Pt(111)", "note": "At 5.00 molecules per nm².", "rev-vdW-DF2": -1.18, "r²SCAN+rVV10": -1.44, "optB88-vdW": -1.88, "BEEF-vdW": -0.13}, {"member": "bare Rh(111)", "note": "At 4.60 molecules per nm².", "rev-vdW-DF2": -2.22, "r²SCAN+rVV10": -2.5, "optB88-vdW": -2.97, "BEEF-vdW": -1.16}, {"member": "bare Ru(0001)", "note": "At 4.54 molecules per nm².", "rev-vdW-DF2": -3.42, "r²SCAN+rVV10": -3.69, "optB88-vdW": -4.13, "BEEF-vdW": -2.36}, {"member": "bare RuAl(110)", "note": "At 3.99 molecules per nm².", "rev-vdW-DF2": -3.27, "r²SCAN+rVV10": -3.31, "optB88-vdW": -4.05, "BEEF-vdW": -2.51}, {"member": "bare Ta(110)", "note": "At 4.35 molecules per nm².", "rev-vdW-DF2": -5.22, "r²SCAN+rVV10": -5.52, "optB88-vdW": -6.0, "BEEF-vdW": -4.82}, {"member": "bare TiN(100)", "note": "At 4.48 molecules per nm². One of the face's Ti has moved by 0.8 Å under the layer, and the values include that change of the face.", "rev-vdW-DF2": -3.98, "r²SCAN+rVV10": -4.39, "optB88-vdW": -4.89, "BEEF-vdW": -3.43}, {"member": "bare W(110)", "note": "At 4.72 molecules per nm².", "rev-vdW-DF2": -4.89, "r²SCAN+rVV10": -5.07, "optB88-vdW": -5.63, "BEEF-vdW": -4.17}], "agreement": {"margin": 0.1, "all methods": {"on_each_member's_sign": {"agree": 16, "disagree": 1}, "on_each_pair's_order": {"agree": 123, "disagree": 6, "too_close_to_tell": 7}}, "r²SCAN+rVV10 against rev-vdW-DF2": {"on_each_member's_sign": {"agree": 17, "disagree": 0}, "on_each_pair's_order": {"agree": 126, "disagree": 1, "too_close_to_tell": 9}, "mean_difference": -0.29, "mean_absolute_difference_as_percent_of_the_mean_size": 9.7, "mean_absolute_difference_in_changes_between_members_as_percent_of_their_mean_size": 11.2}, "optB88-vdW against rev-vdW-DF2": {"on_each_member's_sign": {"agree": 17, "disagree": 0}, "on_each_pair's_order": {"agree": 128, "disagree": 0, "too_close_to_tell": 8}, "mean_difference": -0.791, "mean_absolute_difference_as_percent_of_the_mean_size": 26.5, "mean_absolute_difference_in_changes_between_members_as_percent_of_their_mean_size": 5.5}, "BEEF-vdW against rev-vdW-DF2": {"on_each_member's_sign": {"agree": 16, "disagree": 1}, "on_each_pair's_order": {"agree": 128, "disagree": 3, "too_close_to_tell": 5}, "mean_difference": 0.789, "mean_absolute_difference_as_percent_of_the_mean_size": 26.5, "mean_absolute_difference_in_changes_between_members_as_percent_of_their_mean_size": 13.0}}}, {"quantity": "the change of work function, in eV", "methods_and_checks": ["Plane-wave PAW DFT in VASP 6.6.1, at 0 K with no vibrations. rev-vdW-DF2 relaxed the structures, and r²SCAN+rVV10, optB88-vdW and BEEF-vdW are single points on those. Each member's value is that of its density nearest to close packing, of up to three, leaving out any so crowded that a sparser layer is over 0.1 eV lower per molecule and lower even per area, and if possible any with an unbound molecule. Its note gives that density, which also moves its values. These calculations missed our marks against measured monolayers, as their changes of work function are off by 69 to 87%, mostly too negative, and their energies are unchecked. A second, harder search of 55 random layers found a packing over 0.1 eV lower for 3 of them, by up to 0.3 eV (16%). It moved their changes of work function, which depend strongly on the packing, by about 0.14 eV (12%) on average, and by up to 1.6 eV."], "members": [{"member": "bare Ag(111)", "note": "At 4.63 molecules per nm².", "rev-vdW-DF2": 0.43, "r²SCAN+rVV10": 0.69, "optB88-vdW": 0.5, "BEEF-vdW": 0.75}, {"member": "bare Al(111)", "note": "At 4.84 molecules per nm². This slab is thin: in single points with six more planes, three layers bound 0.05 to 0.14 eV (3 to 4%) more weakly, and their changes of work function were up to 0.1 eV (8%) more negative. The molecules have pulled 1 Al a cell out of the face, so they may go on to etch it.", "rev-vdW-DF2": -1.8, "r²SCAN+rVV10": -1.88, "optB88-vdW": -1.75, "BEEF-vdW": -1.74}, {"member": "bare Au(111)", "note": "At 4.58 molecules per nm².", "rev-vdW-DF2": -0.06, "r²SCAN+rVV10": 0.28, "optB88-vdW": 0.03, "BEEF-vdW": 0.28}, {"member": "bare Co(0001)", "note": "At 4.76 molecules per nm².", "rev-vdW-DF2": -1.86, "r²SCAN+rVV10": -1.88, "optB88-vdW": -1.76, "BEEF-vdW": -1.59}, {"member": "bare Cu(100)", "note": "At 4.51 molecules per nm².", "rev-vdW-DF2": -0.04, "r²SCAN+rVV10": 0.06, "optB88-vdW": 0.02, "BEEF-vdW": 0.21}, {"member": "bare Cu(111)", "note": "At 4.55 molecules per nm².", "rev-vdW-DF2": -1.16, "r²SCAN+rVV10": -1.15, "optB88-vdW": -1.07, "BEEF-vdW": -0.92}, {"member": "bare Ir(111)", "note": "At 4.49 molecules per nm². ", "rev-vdW-DF2": -1.83, "r²SCAN+rVV10": -1.71, "optB88-vdW": -1.75, "BEEF-vdW": -1.6}, {"member": "bare Mo(110)", "note": "At 4.77 molecules per nm².", "rev-vdW-DF2": -1.32, "r²SCAN+rVV10": -1.29, "optB88-vdW": -1.26, "BEEF-vdW": -1.11}, {"member": "bare Ni(111)", "note": "At 4.81 molecules per nm².", "rev-vdW-DF2": -1.24, "r²SCAN+rVV10": -0.98, "optB88-vdW": -1.13, "BEEF-vdW": -0.98}, {"member": "bare NiAl(110)", "note": "At 4.33 molecules per nm².", "rev-vdW-DF2": -2.02, "r²SCAN+rVV10": -2.17, "optB88-vdW": -1.98, "BEEF-vdW": -1.92}, {"member": "bare Pt(111)", "note": "At 5.00 molecules per nm².", "rev-vdW-DF2": -1.78, "r²SCAN+rVV10": -1.65, "optB88-vdW": -1.68, "BEEF-vdW": -1.53}, {"member": "bare Rh(111)", "note": "At 4.60 molecules per nm².", "rev-vdW-DF2": -1.14, "r²SCAN+rVV10": -0.92, "optB88-vdW": -1.08, "BEEF-vdW": -0.88}, {"member": "bare Ru(0001)", "note": "At 4.54 molecules per nm².", "rev-vdW-DF2": -1.23, "r²SCAN+rVV10": -1.08, "optB88-vdW": -1.15, "BEEF-vdW": -0.97}, {"member": "bare RuAl(110)", "note": "At 3.99 molecules per nm².", "rev-vdW-DF2": -1.33, "r²SCAN+rVV10": -1.31, "optB88-vdW": -1.28, "BEEF-vdW": -1.17}, {"member": "bare Ta(110)", "note": "At 4.35 molecules per nm².", "rev-vdW-DF2": -2.15, "r²SCAN+rVV10": -2.34, "optB88-vdW": -2.08, "BEEF-vdW": -2.04}, {"member": "bare TiN(100)", "note": "At 4.48 molecules per nm². One of the face's Ti has moved by 0.8 Å under the layer, and the values include that change of the face.", "rev-vdW-DF2": 0.6, "r²SCAN+rVV10": 0.84, "optB88-vdW": 0.65, "BEEF-vdW": 0.77}, {"member": "bare W(110)", "note": "At 4.72 molecules per nm².", "rev-vdW-DF2": -1.73, "r²SCAN+rVV10": -1.75, "optB88-vdW": -1.66, "BEEF-vdW": -1.58}], "agreement": {"margin": 0.3, "all methods": {"on_each_member's_sign": {"agree": 15, "disagree": 0, "too_close_to_tell": 2}, "on_each_pair's_order": {"agree": 101, "disagree": 0, "too_close_to_tell": 35}}, "r²SCAN+rVV10 against rev-vdW-DF2": {"on_each_member's_sign": {"agree": 15, "disagree": 0, "too_close_to_tell": 2}, "on_each_pair's_order": {"agree": 102, "disagree": 0, "too_close_to_tell": 34}, "mean_difference": 0.0835, "mean_absolute_difference_as_percent_of_the_mean_size": 10.8, "mean_absolute_difference_in_changes_between_members_as_percent_of_their_mean_size": 18.8}, "optB88-vdW against rev-vdW-DF2": {"on_each_member's_sign": {"agree": 15, "disagree": 0, "too_close_to_tell": 2}, "on_each_pair's_order": {"agree": 102, "disagree": 0, "too_close_to_tell": 34}, "mean_difference": 0.0724, "mean_absolute_difference_as_percent_of_the_mean_size": 5.7, "mean_absolute_difference_in_changes_between_members_as_percent_of_their_mean_size": 2.5}, "BEEF-vdW against rev-vdW-DF2": {"on_each_member's_sign": {"agree": 15, "disagree": 0, "too_close_to_tell": 2}, "on_each_pair's_order": {"agree": 101, "disagree": 0, "too_close_to_tell": 35}, "mean_difference": 0.214, "mean_absolute_difference_as_percent_of_the_mean_size": 16.8, "mean_absolute_difference_in_changes_between_members_as_percent_of_their_mean_size": 9.4}}}]}